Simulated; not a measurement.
{"formula": "TlYP2S6", "space_group": "P2_1", "property": "band gap", "method": {"name": "HSE06, without phonons or spin–orbit coupling, but for the values that name the coupling", "program": "dft", "known_error": "In our tests on 150 semiconductors to which it gave 1 to 4 eV, HSE06 missed the measured gap by 0.3 eV on average, and was up to about 1 eV too narrow in ionic ones."}, "notes": ["HSE06's band edges were sought on its k-mesh, at points where the ground state's bands lie at or near their edges, and where its own levels pointed to a narrower gap. So a place that symmetry doesn't fix is usually taken from those bands, and is only rough.", "The change that spin–orbit coupling makes to the gap is from HSE06 made self-consistent with it.", "Coordinates of k are in the reciprocal axes of the conventional cell."], "values": {"band_gap_eV": 2.98, "gap_type": "indirect", "valence_top_at": "zone-boundary point k = (0.5, 0, −0.5)", "conduction_bottom_at": "Γ", "least_direct_gap_eV": 3.23, "least_direct_gap_at": "near k = (0.44, 0.02, 0.2)", "band_gap_with_spin_orbit_eV": 2.96, "least_direct_gap_with_spin_orbit_eV": 3.11}, "structure": {"cell": {"a": 6.5, "b": 7.318, "c": 10.138, "beta": 92.95}, "sites": [["Tl", "2a", 0.1872, 0, 0.4992], ["Y", "2a", 0.2851, 0.774, 0.9984], ["P", "2a", 0.1714, 0.2861, 0.8314], ["P", "2a", 0.3021, 0.5123, 0.7141], ["S", "2a", 0.099, 0.6989, 0.2485], ["S", "2a", 0.098, 0.7149, 0.7369], ["S", "2a", 0.1269, 0.4059, 0.011], ["S", "2a", 0.3374, 0.4261, 0.5319], ["S", "2a", 0.4008, 0.093, 0.8391], ["S", "2a", 0.4435, 0.0801, 0.1663]], "relaxed_in": "r²SCAN", "starting_structure": "a guess, made by putting other elements into another crystal's structure, and relaxing or resizing it with learned potentials"}, "ground_state": {"method": "r²SCAN", "program": "dft", "energy_above_hull_meV_per_atom": 0, "band_gap_eV": 2.47, "band_gap_with_spin_orbit_eV": 2.45, "magnetic_order": "none"}, "run_times": {"this_property": ["HSE06 single point with band energies (20 atoms, 24 k-points, bands at 6 k-points): 25 s on 32 vCPUs (AMD EPYC).", "HSE06 single point with band energies (20 atoms, 8 k-points, bands at 2 k-points): 17 s on 16 vCPUs (AMD EPYC).", "HSE06+SOC single point with band energies (20 atoms, 8 k-points, bands at 2 k-points): 2.5 min on 32 vCPUs (Intel Xeon).", "Together these used 97 vCPU-minutes."]}}